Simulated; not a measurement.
{"series": "The coherent twin boundary on (1 1 2) in bcc V, by biaxial strain", "what_changes": "the biaxial strain", "about": "These values are gathered from the members' own records, and the series may have further members that aren't given here. A pair of members is compared in the methods that have both. The methods disagree on it if two put it in opposite orders, each by more than any stated margin, and it's otherwise too close to tell if one is within that margin. Signs are counted likewise. A percentage is null where the mean size is within the margin. Agreement between methods doesn't show that they're right.", "quantities": [{"quantity": "the fault's energy, in mJ/m²", "methods_and_checks": [{"for": ["−2% of biaxial strain", "+2% of biaxial strain"], "about": "r²SCAN relaxed a member in the DFT code, with plane waves and PAW, and any other functional is a single point on that structure, scaled to its own volume but for HSE06 and TASK. The strain lies in the fault's plane, and the crystal is free along the normal. Boundaries of this sort haven't been checked against measurements. The effect of strain or of carriers hasn't been checked against measurements."}, {"for": ["none"], "about": "r²SCAN relaxed a member in the DFT code, with plane waves and PAW, and any other functional is a single point on that structure, scaled to its own volume but for HSE06 and TASK. Boundaries of this sort haven't been checked against measurements."}], "members": [{"member": "−2% of biaxial strain", "note": "For 2 of the structures r²SCAN's search found a state with moments on most atoms of an element, of up to 0.8 μB, and up to 1.5 meV an atom lower. The host isn't a magnet, so that was taken as the functional's error, and the state without spin is given.", "r2SCAN": 242.0, "PBEsol": 272.0, "RPBE": 235.0, "LDA": 288.0}, {"member": "none", "note": "For 2 of the structures r²SCAN's search found a state with moments on most atoms of an element, of up to 1.0 μB, and up to 9.9 meV an atom lower. The host isn't a magnet, so that was taken as the functional's error, and the state without spin is given.", "r2SCAN": 228.0, "PBEsol": 254.0, "RPBE": 223.0, "LDA": 263.0}, {"member": "+2% of biaxial strain", "note": "For 2 of the structures r²SCAN's search found a state with moments on most atoms of an element, of up to 0.9 μB, and up to 7.5 meV an atom lower. The host isn't a magnet, so that was taken as the functional's error, and the state without spin is given.", "r2SCAN": 205.0, "PBEsol": 225.0, "RPBE": 202.0, "LDA": 232.0}], "agreement": {"margin": 2.0, "all methods": {"on_each_member's_sign": {"agree": 3, "disagree": 0}, "on_each_pair's_order": {"agree": 3, "disagree": 0}}, "PBEsol against r2SCAN": {"on_each_member's_sign": {"agree": 3, "disagree": 0}, "on_each_pair's_order": {"agree": 3, "disagree": 0}, "mean_difference": 25.3, "mean_absolute_difference_as_percent_of_the_mean_size": 11.3, "mean_absolute_difference_in_changes_between_members_as_percent_of_their_mean_size": 27.0}, "RPBE against r2SCAN": {"on_each_member's_sign": {"agree": 3, "disagree": 0}, "on_each_pair's_order": {"agree": 3, "disagree": 0}, "mean_difference": -5.0, "mean_absolute_difference_as_percent_of_the_mean_size": 2.2, "mean_absolute_difference_in_changes_between_members_as_percent_of_their_mean_size": 10.8}, "LDA against r2SCAN": {"on_each_member's_sign": {"agree": 3, "disagree": 0}, "on_each_pair's_order": {"agree": 3, "disagree": 0}, "mean_difference": 36.0, "mean_absolute_difference_as_percent_of_the_mean_size": 16.0, "mean_absolute_difference_in_changes_between_members_as_percent_of_their_mean_size": 51.4}}}]}